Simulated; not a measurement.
{"material": "amorphous Si₅₃Sc₂₇Al₂₀ oxide", "family": "silicate, aluminate and oxynitride glasses", "design": {"Al": 20, "Mg": 0, "Sr": 0, "La": 0, "Y": 0, "Sc": 27, "Ta": 0, "Ti": 0, "nitrogen": 0}, "nominal_atomic_percent": {"Si": 19.17, "Sc": 9.77, "Al": 7.23, "O": 63.83}, "method": "One small cell of this glass, which a learned potential quenched from the melt. r²SCAN in the DFT code relaxed the atoms without spin, in a cell whose volume the potential had set, and HSE06 was run on the result. A gap lies between a cell's highest filled and lowest empty levels at Γ, so tail and defect states count. The formation energy is from the elements' crystals and O₂ and N₂ molecules, with no correction. The quench is many orders of magnitude faster than any real melt's, and the glass has no hydrogen or pores, so a deposited film may be denser or lighter. This composition may crystallise or unmix when it is really melted.", "check_against_measurements": "None of these values has been checked against measurements.", "atoms_in_the_cell": {"Al": 6, "O": 51, "Sc": 8, "Si": 15}, "shows_crystalline_order": false, "formation_energy_ev_per_atom": -3.147, "r2scan_gap_ev": 4.273, "hse06_gap_ev": 5.627, "relaxation": {"converged": true, "steps": 9, "energy_change_ev": -0.1, "largest_force_left_ev_per_angstrom": 0.034}, "structure_from_the_learned_potential": {"cubic_cell_side_angstrom": 10.275, "positions_angstrom": {"Al": [[3.841, 1.738, 0.22], [5.56, 3.386, 3.118], [10.216, 4.611, 8.308], [9.427, 5.134, 2.524], [0.667, 1.251, 2.63], [4.391, 8.608, 8.081]], "O": [[0.341, 7.866, 9.033], [5.467, 1.666, 9.879], [2.863, 0.21, 0.525], [6.961, 9.881, 0.431], [3.221, 8.169, 5.194], [0.225, 1.463, 0.863], [2.54, 5.314, 2.36], [5.042, 10.188, 4.644], [6.959, 5.738, 5.906], [8.824, 0.091, 5.734], [5.896, 3.462, 7.294], [0.096, 3.205, 9.377], [5.641, 8.171, 6.941], [1.876, 4.248, 5.457], [9.614, 0.454, 3.362], [3.562, 2.166, 5.983], [1.429, 5.608, 8.027], [3.943, 10.206, 7.478], [9.776, 4.267, 6.696], [0.232, 2.193, 5.312], [5.476, 6.858, 3.402], [1.349, 2.869, 2.899], [9.821, 4.65, 4.179], [8.104, 1.94, 10.1], [0.233, 0.881, 7.692], [7.193, 10.074, 3.203], [5.517, 1.736, 2.59], [5.146, 8.361, 9.612], [2.318, 8.08, 2.135], [2.09, 0.125, 3.016], [2.882, 7.63, 7.988], [3.749, 3.537, 3.699], [9.478, 8.325, 3.91], [7.833, 8.111, 9.16], [6.712, 7.165, 1.084], [4.606, 9.582, 2.239], [5.985, 4.67, 2.045], [1.205, 10.053, 5.55], [9.1, 5.726, 9.022], [6.206, 3.506, 4.701], [8.932, 7.596, 7.017], [3.086, 2.111, 8.923], [4.268, 4.887, 5.891], [3.408, 3.06, 1.214], [2.257, 6.565, 0.077], [7.41, 8.494, 5.063], [6.843, 0.487, 8.14], [0.83, 6.866, 5.294], [8.01, 6.054, 3.046], [0.264, 6.369, 1.932], [9.181, 3.788, 1.461]], "Sc": [[5.385, 8.043, 4.922], [1.29, 1.378, 9.244], [7.463, 9.094, 7.022], [2.466, 6.431, 6.16], [8.706, 6.676, 5.101], [3.255, 0.032, 5.636], [1.171, 8.463, 4.195], [4.844, 1.844, 7.772]], "Si": [[6.02, 4.44, 6.009], [0.237, 3.82, 5.358], [0.021, 0.776, 6.103], [1.704, 6.96, 8.908], [9.128, 7.26, 8.593], [9.439, 2.664, 0.378], [2.632, 3.693, 2.442], [6.913, 0.907, 9.725], [3.017, 9.607, 1.908], [6.596, 8.334, 0.002], [1.81, 6.553, 1.616], [6.506, 6.17, 2.386], [3.379, 3.609, 5.32], [5.654, 0.248, 3.148], [8.533, 9.682, 4.105]]}}, "structure_relaxed_by_dft": {"cubic_cell_side_angstrom": 10.275, "positions_angstrom": {"Al": [[3.835, 1.708, 0.219], [5.582, 3.381, 3.108], [10.198, 4.62, 8.305], [9.423, 5.135, 2.527], [0.676, 1.252, 2.627], [4.397, 8.619, 8.097]], "O": [[0.325, 7.86, 9.034], [5.454, 1.64, 9.872], [2.873, 0.174, 0.513], [6.984, 9.88, 0.428], [3.231, 8.162, 5.219], [0.225, 1.475, 0.861], [2.567, 5.302, 2.33], [5.071, 10.153, 4.659], [6.903, 5.78, 5.883], [8.828, 0.094, 5.721], [5.885, 3.489, 7.293], [0.073, 3.207, 9.375], [5.65, 8.182, 6.968], [1.884, 4.255, 5.452], [9.661, 0.41, 3.371], [3.588, 2.181, 5.99], [1.41, 5.627, 8.035], [3.952, 10.217, 7.478], [9.784, 4.267, 6.689], [0.236, 2.192, 5.318], [5.482, 6.876, 3.388], [1.339, 2.88, 2.891], [9.817, 4.652, 4.179], [8.094, 1.939, 10.105], [0.25, 0.884, 7.679], [7.217, 10.074, 3.187], [5.513, 1.72, 2.605], [5.138, 8.388, 9.634], [2.317, 8.07, 2.167], [2.097, 0.124, 2.998], [2.866, 7.655, 7.983], [3.755, 3.529, 3.694], [9.461, 8.299, 3.945], [7.819, 8.116, 9.138], [6.729, 7.164, 1.08], [4.611, 9.573, 2.248], [5.985, 4.67, 2.032], [1.224, 10.05, 5.552], [9.081, 5.725, 9.024], [6.203, 3.515, 4.702], [8.922, 7.587, 7.013], [3.066, 2.098, 8.934], [4.271, 4.905, 5.873], [3.382, 3.021, 1.211], [2.27, 6.601, 0.072], [7.399, 8.507, 5.068], [6.834, 0.508, 8.139], [0.852, 6.88, 5.28], [7.997, 6.038, 3.057], [0.277, 6.347, 1.91], [9.161, 3.786, 1.466]], "Sc": [[5.39, 7.979, 4.958], [1.268, 1.401, 9.235], [7.455, 9.092, 7.029], [2.459, 6.451, 6.155], [8.654, 6.678, 5.117], [3.29, 0.033, 5.647], [1.153, 8.501, 4.191], [4.872, 1.86, 7.778]], "Si": [[6.007, 4.454, 5.998], [0.246, 3.815, 5.35], [0.029, 0.765, 6.087], [1.699, 6.978, 8.902], [9.111, 7.254, 8.59], [9.427, 2.666, 0.385], [2.645, 3.682, 2.44], [6.912, 0.903, 9.724], [3.027, 9.599, 1.911], [6.602, 8.339, 0.003], [1.824, 6.553, 1.615], [6.501, 6.168, 2.377], [3.392, 3.621, 5.316], [5.663, 0.229, 3.165], [8.533, 9.671, 4.118]]}}, "run_times": ["a learned potential's quench at 7 K/ps in LAMMPS, 4 melts to a run, 4 runs (398 to 401 atoms): 4,058 to 4,249 s each on 4 vCPUs (AMD EPYC).", "a learned potential's quench of 6 small cells in LAMMPS (80 atoms): 192 s on 4 vCPUs (AMD EPYC).", "r²SCAN relaxation, 6 runs (80 to 83 atoms): 35 to 59 s each on 16 vCPUs (AMD EPYC).", "r²SCAN single point, 6 runs (80 to 83 atoms): 6 to 14 s each on 16 vCPUs (AMD EPYC).", "HSE06 single point, 6 runs (80 to 83 atoms): 14 to 25 s each on 16 vCPUs (AMD EPYC)."]}